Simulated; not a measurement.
{"reaction": "Ni(acac)2 + AlI3 → Ni(acac)I + Al(acac)I2", "what": "Exchange of ligands in the gas: acac on Ni changes places with I on the Al of AlI3.", "abbreviations": {"acac": "acetylacetonate, C5H7O2"}, "about": "One reaction of two uncharged molecules in the gas. The first is a precursor for atomic layer or chemical vapour deposition, a fragment of one or the product of its earlier exchanges, and the other a co-reactant, etchant, by-product or radical that it may meet. Such reactions run where doses overlap, and are only analogues of those on a surface. The reaction was listed by rule, so the same pair may react faster in another way, and its molecules may never have been made. Each is taken as a monomer, though some, such as BH3 and many of Al's, dimerise. Formulas show which atoms are joined, and no multiple bonds.", "method": {"program": "PySCF 2.15.1, in Gaussian basis sets with density fitting. Elements beyond Kr have scalar-relativistic core potentials, and lighter ones no relativity.", "search": "The learned potential OrbMol-v2 searched each molecule's shapes, conformers and spins. It sought the path from random guesses with the bonds half made, and by drawing the free molecules together, and followed each saddle down on both sides. Isomers of one complex are taken to interconvert freely.", "structures": "The lowest few forms of each molecule and the lowest path's saddles were relaxed in ωB97X-D3(BJ), in def2-TZVP with def2-SVP on C and H. So were that path's intermediates, and the reactants' complex and the deepest one where the potential binds them by over 34 kJ/mol, in one whole spin. That functional also gave the harmonic vibrations (by finite differences), the dipoles, the Mayer bond orders and the Hirshfeld charges, whose free atoms are spherical, spin-restricted Hartree–Fock ones.", "energies": "Single points on those structures in def2-TZVPD, with no counterpoise correction. ωB97M-V is the main method, and each molecule has the spin that is lowest in it. Open shells are unrestricted, and so is a singlet saddle, pair's complex or molecule with a partly filled d shell, where ωB97X-D3(BJ) finds that lower. Those states were tested for stability only in that functional, from which the others start. The d⁰ molecules of Cr, Ru and Os were tested too, unless a doubt says otherwise, but are taken as open shells only where all four functionals prefer that by 8 kJ/mol or more, since exact exchange favours it. Other singlet molecules are restricted and untested. r²SCAN has no exact exchange, and usually puts barriers too low. Spin–orbit coupling is left out, but for the levels of free O, OH and halogen atoms, which are from separate first-order PBE0 runs in our DFT code.", "thermal_terms": "Ideal gases at 1 bar, of rigid rotors with unscaled harmonic vibrations, each in one conformer. The entropy of modes under about 100 cm⁻¹ is damped by Grimme's formula. All the methods share these terms.", "rates": "Transition-state theory from the free reactants over each saddle, with Eckart's tunnelling. That is in series with their meeting, as hard spheres 5 Å across, and with the products' parting, by detailed balance with such a meeting (or for a single product, with its falling apart at kT/h). They're forward rates, in the limit of high pressure, with any complex in a steady state. An error of 10 kJ/mol changes one eightfold at 300 °C. The shared entropies' error can be tenfold too, and isn't in the spread."}, "known_errors": ["Against measurements on small molecules, ωB97M-V missed three of our five marks. Its reaction enthalpies are off by 7 kJ/mol on average (8%) in 27 cases with no transition metal, which passed, and by 20 (24%) in 14 with one, which missed. Its 16 rates of abstraction are off threefold on average, which passed. Its 12 other rates are off twentyfold, and their changes between like cases by 106%, which missed. The worst are its only two of transition metals: Ti(NMe2)4 with NH3 is ten million times too slow, for no known reason, and Fe(CO)4 with H2, which changes spin, 20,000 times too fast. Its 20 activation energies are off by 7 kJ/mol (42%), which missed. In that order CCSD(T), which lacks that Ti case, is off by 6%, 16%, elevenfold, eightfold and 21%. Four more cases have no calculated rate. Nearly all the rates are of silanes and germanes, and none is of Mo, W, Ru, Rh or Ir, nor of an exchange between centres, a silylation, an addition to an oxo or a transfer of O.", "In 47 random cases with a rate, most of them small, a separate search from other random starts gave one over ten times higher in 1 (2%), by 300,000 times, and over ten times lower in 2.", "DFT refines only the potential's lowest saddle for a stage, unless that fails. "], "molecules": {"Ni(acac)2": {"spin": "triplet", "other_spins_over_it_kJ_mol": {"singlet": {"ωB97M-V": 2.5, "PW6B95-D3(BJ)": -3.7, "PBE0-D3(BJ)": 3.9, "r²SCAN-D4": -16.6}}, "reacting_bonds": ["Ni–O 1.93 Å, order 0.53; summed over that group's 2 donor atoms, 1.03"], "charges_e": ["Ni +0.42"], "dipole_D": 0.79, "symmetry_number": 2}, "AlI3": {"spin": "singlet", "reacting_bonds": ["Al–I 2.43 Å, order 1.29"], "charges_e": ["Al +0.35"], "dipole_D": 0.01, "symmetry_number": 6}, "Ni(acac)I": {"spin": "triplet", "other_spins_over_it_kJ_mol": {"singlet, as one determinant that mixes spins (⟨S²⟩ is 0.73 in ωB97M-V), so the pure spin's gap can be twice this": {"ωB97M-V": 40.9, "PW6B95-D3(BJ)": 33.3, "PBE0-D3(BJ)": 37.8, "r²SCAN-D4": 33.9}}, "reacting_bonds": ["Ni–I 2.43 Å, order 1.11"], "charges_e": ["Ni +0.36"], "dipole_D": 6.05, "symmetry_number": 1}, "Al(acac)I2": {"spin": "singlet", "reacting_bonds": ["Al–O 1.80 Å, order 0.80; summed over that group's 2 donor atoms, 1.59"], "charges_e": ["Al +0.38"], "dipole_D": 7.44, "symmetry_number": 2}}, "reaction_enthalpy_at_298_K_kJ_mol": {"ωB97M-V": -129.5, "PW6B95-D3(BJ)": -127.0, "PBE0-D3(BJ)": -125.0, "r²SCAN-D4": -130.6, "range": "5.6 kJ/mol, 4% of their mean size", "signs": "agree"}, "of_which_zero_point_kJ_mol": 2.5, "reaction_entropy_at_298_K_J_mol_K": 3.6, "ωB97M-V_reaction_free_energy_at_1_bar_kJ_mol": {"100 °C": -130.9, "200 °C": -131.3, "300 °C": -131.6, "400 °C": -132.0}, "paths": [{"whole_spin": "triplet", "tries": 88, "path": "The lowest found. A lower one may exist.", "stages": [{"no_barrier": "On the potential the free reactants can fall together into the products' complex with no barrier. ωB97X-D3(BJ) single points at 18 places on that approach, from -9 to -234 kJ/mol over those molecules in their lowest spins, show none over 4 kJ/mol, though one between two of them wouldn't show, and that functional and basis tend to bind more than ωB97M-V does."}], "lowest_complexes_found": [{"what": "the products' complex", "enthalpy_over_the_free_reactants_at_298_K_kJ_mol": {"ωB97M-V": -219.3, "PW6B95-D3(BJ)": -208.5, "PBE0-D3(BJ)": -201.7, "r²SCAN-D4": -202.8, "range": "17.6 kJ/mol, 8% of their mean size", "signs": "agree"}, "entropy_at_298_K_J_mol_K": -210.0, "parting": ["Ni–O 1.98 Å, order 0.46; summed over that group's 2 donor atoms, 0.71", "Al–I 4.04 Å, order 0.06"], "forming": ["Ni–I 2.54 Å, order 0.83", "Al–O 1.80 Å, order 0.72"], "other_bonds_between_the_two": ["O–Al 1.80 Å, order 0.72"], "charge_on_the_first_reactants_atoms_e": 0.37, "spin_on_them": 1.84}, {"what": "the reactants' complex", "enthalpy_over_the_free_reactants_at_298_K_kJ_mol": {"ωB97M-V": -135.0, "PW6B95-D3(BJ)": -122.4, "PBE0-D3(BJ)": -126.4, "r²SCAN-D4": -118.0, "range": "17.0 kJ/mol, 14% of their mean size", "signs": "agree"}, "entropy_at_298_K_J_mol_K": -202.5, "parting": ["Ni–O 2.05 Å, order 0.38; summed over that group's 2 donor atoms, 0.77", "Al–I 2.53 Å, order 0.92"], "forming": ["Ni–I 2.67 Å, order 0.50", "Al–O 3.46 Å, order 0.00"], "other_bonds_between_the_two": ["C–Al 2.07 Å, order 0.66"], "charge_on_the_first_reactants_atoms_e": 0.17, "spin_on_them": 1.93}]}], "rates": {"no_saddle": "The methods enter only by the reaction's free energy, so their agreement says nothing of the rate's error.", "°C": [100, 200, 300, 400], "log10_rate_constant_cm3_per_molecule_and_s": {"hard spheres": [-9.8, -9.7, -9.7, -9.6]}, "ωB97M-V_log10_chance_per_collision": [0.0, 0.0, 0.0, 0.0], "ωB97M-V_limited_at_300_°C_by": "the reactants' meeting, so this is only a ceiling, and the need to line up can make the real rate far lower"}, "doubts": ["Some of these results are doubtful; see the notes after them."], "notes_on_the_results": {"doubts": ["Ni(acac)2 is lower as a singlet in PW6B95-D3(BJ) (4 kJ/mol) and r²SCAN-D4 (17 kJ/mol), but every method's values are for the triplet."]}, "run_times": ["search over shapes, conformers and spins, with the learned potential OrbMol-v2 (29 atoms): 203 s on 16 vCPUs (AMD EPYC).", "ωB97X-D3(BJ) relaxations and vibrations, and single points in four functionals, in PySCF (29 atoms): 9,470 s on 16 vCPUs (AMD EPYC).", "search over shapes, conformers and spins, with the learned potential OrbMol-v2, 3 runs (4 to 17 atoms): 13 to 84 s each on 4 vCPUs (AMD EPYC, Intel Xeon).", "ωB97X-D3(BJ) relaxations and vibrations, and single points in four functionals, in PySCF, 3 runs (4 to 17 atoms): 127 to 6,734 s each on 8 vCPUs (AMD EPYC).", "search for a reaction's path, with the learned potential OrbMol-v2 (33 atoms): 1,910 s on 16 vCPUs (AMD EPYC).", "ωB97X-D3(BJ) single points along a path, in PySCF (33 atoms): 18,940 s on 32 vCPUs (AMD EPYC).", "ωB97X-D3(BJ) relaxation of a complex, its vibrations, and single points in four functionals, in PySCF, 2 runs (33 atoms): 23,231 to 38,334 s each on 32 vCPUs (AMD EPYC, Intel Xeon)."]}